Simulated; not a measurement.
{"formula": "Y5Sn11", "space_group": "Immm", "property": "plasma frequency and Fermi velocity", "method": {"name": "r²SCAN", "program": "The DFT code and BoltzTraP2 26.3.1", "known_error": "In our tests on 28 metals, its plasma frequencies missed the measured ones by 13% in the median and were mostly too high, most of all in the magnets Fe and FeSn, at 1.7 and 2.6 times the measured."}, "notes": ["BoltzTraP2 interpolated the bands from 4771 irreducible k-points. The sums over the Fermi surface are at 300 K, without spin–orbit coupling. The plasma frequency is Drude's, unscreened. All electrons are taken to have one mean free path λ, which isn't calculated. Correlations that make electrons heavier are left out."], "structure": {"cell": {"a": 4.359, "b": 4.421, "c": 43.426}, "sites": [["Y", "2a", 0, 0, 0], ["Y", "4i", 0, 0, 0.3843], ["Y", "4j", 0.5, 0, 0.3072], ["Sn", "2c", 0.5, 0.5, 0], ["Sn", "4i", 0, 0, 0.132], ["Sn", "4i", 0, 0, 0.2489], ["Sn", "4j", 0.5, 0, 0.0595], ["Sn", "4j", 0.5, 0, 0.1782], ["Sn", "4j", 0.5, 0, 0.4411]], "relaxed_in": "r²SCAN", "starting_structure": "a guess, made by putting other elements into another crystal's structure, and relaxing or resizing it with learned potentials"}, "values": {"plasma_frequency_eV": 4.09, "rms_fermi_velocity_1e5_m_per_s": 6.73, "resistivity_times_mean_free_path_1e-16_ohm_m2": 21.7, "lowest_plasma_frequency_eV": 2.5, "highest_plasma_frequency_eV": 5.01, "resistivity_times_mean_free_path_along_best_axis_1e-16_ohm_m2": 15.1, "resistivity_times_mean_free_path_along_worst_axis_1e-16_ohm_m2": 48.6}, "ground_state": {"method": "r²SCAN", "program": "dft", "energy_above_hull_meV_per_atom": 10, "magnetic_order": "none"}, "notes_on_the_results": {"notes": ["The plasma frequency is 5.01 eV along a, 4.34 along b and 2.50 along c, with a root mean square of 4.09. On their own k-mesh, these sums have 0.37 states per eV and atom at the Fermi level.", "The resistivity times λ is 15.1 × 10⁻¹⁶ Ω m² along a, 19.4 along b and 48.6 along c, with a harmonic mean of 21.7."]}, "run_times": {"this_property": ["r²SCAN single point with band energies, 13 runs (16 atoms, 121 k-points): from 13 s (bands at 57 k-points) to 2.5 min (bands at 1,637 k-points) on 16 vCPUs (AMD EPYC), summing to 15 min.", "BoltzTraP2, band interpolation and Boltzmann transport, 5 runs (16 atoms, 9 bands): from 4 s (57 irreducible k-points) to 19 s (1,637 irreducible k-points) on 4 vCPUs (AMD EPYC), summing to 42 s.", "BoltzTraP2, band interpolation and Boltzmann transport (16 atoms, 9 bands, 4,771 irreducible k-points): 90 s on 32 vCPUs (AMD EPYC).", "Together these used 4.8 vCPU-hours."]}}